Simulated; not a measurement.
{"series": "Diffusion of Ti along the Σ13 (431)[-111] symmetric tilt boundary of metals", "what_changes": "the host", "about": "These values are gathered from the members' own records, and the series may have further members that aren't given here. A pair of members is compared in the methods that have both. The methods disagree on it if two put it in opposite orders, each by more than any stated margin, and it's otherwise too close to tell if one is within that margin. Signs are counted likewise. A percentage is null where the mean size is within the margin. Agreement between methods doesn't show that they're right.", "quantities": [{"quantity": "activation energy in the easiest direction, in eV", "methods_and_checks": ["r²SCAN forms and saddles in the DFT code, from a learned potential's search, with the other methods as single points on those structures, scaled to their own lattices. They're at 0 K, with one defect in a small periodic cell. Each activation energy counts from the lowest state in its own cell, so a boundary that binds the mover can have a higher one than the crystal and still carry more. H, B, C, N and O were made to travel only as interstitials. This sort missed its lab check, of activation energies in metals. Differences between guests in one metal were off by 0.41 eV, or 148% of their measured size. Differences between metals' self-diffusion were off by 0.50 eV, or 54% of their measured size. Most guests' measurements are of the triple product, which includes segregation, and were compared with the route's top over the guest in the perfect crystal. The median of three of our higher-energy boundaries stood for a polycrystal. Each was taken in its easiest direction, though a real polycrystal needs the harder ones too."], "members": [{"member": "Cu (fcc)", "r²SCAN": 1.71, "PBEsol": 1.82, "RPBE": 1.5}, {"member": "Mo (bcc)", "r²SCAN": 3.14, "PBEsol": 3.04, "RPBE": 2.92}, {"member": "W (bcc)", "r²SCAN": 3.83, "PBEsol": 3.66, "RPBE": 3.54}], "agreement": {"margin": 0.05, "all methods": {"on_each_member's_sign": {"agree": 3, "disagree": 0}, "on_each_pair's_order": {"agree": 3, "disagree": 0}}, "PBEsol against r²SCAN": {"on_each_member's_sign": {"agree": 3, "disagree": 0}, "on_each_pair's_order": {"agree": 3, "disagree": 0}, "mean_difference": -0.0533, "mean_absolute_difference_as_percent_of_the_mean_size": 4.4, "mean_absolute_difference_in_changes_between_members_as_percent_of_their_mean_size": 13.2}, "RPBE against r²SCAN": {"on_each_member's_sign": {"agree": 3, "disagree": 0}, "on_each_pair's_order": {"agree": 3, "disagree": 0}, "mean_difference": -0.24, "mean_absolute_difference_as_percent_of_the_mean_size": 8.3, "mean_absolute_difference_in_changes_between_members_as_percent_of_their_mean_size": 3.8}}}, {"quantity": "segregation energy of the lowest state, in eV (negative where it's bound)", "methods_and_checks": ["r²SCAN forms and saddles in the DFT code, from a learned potential's search, with the other methods as single points on those structures, scaled to their own lattices. They're at 0 K, with one defect in a small periodic cell. Each activation energy counts from the lowest state in its own cell, so a boundary that binds the mover can have a higher one than the crystal and still carry more. H, B, C, N and O were made to travel only as interstitials. This sort missed its lab check, of activation energies in metals. Differences between guests in one metal were off by 0.41 eV, or 148% of their measured size. Differences between metals' self-diffusion were off by 0.50 eV, or 54% of their measured size. Most guests' measurements are of the triple product, which includes segregation, and were compared with the route's top over the guest in the perfect crystal. The median of three of our higher-energy boundaries stood for a polycrystal. Each was taken in its easiest direction, though a real polycrystal needs the harder ones too."], "members": [{"member": "Cu (fcc)", "r²SCAN": -0.64, "PBEsol": -0.64, "RPBE": -0.49}, {"member": "Mo (bcc)", "r²SCAN": -0.04, "PBEsol": -0.01, "RPBE": -0.05}, {"member": "W (bcc)", "r²SCAN": -0.14, "PBEsol": -0.07, "RPBE": -0.12}], "agreement": {"margin": 0.05, "all methods": {"on_each_member's_sign": {"agree": 2, "disagree": 0, "too_close_to_tell": 1}, "on_each_pair's_order": {"agree": 3, "disagree": 0}}, "PBEsol against r²SCAN": {"on_each_member's_sign": {"agree": 2, "disagree": 0, "too_close_to_tell": 1}, "on_each_pair's_order": {"agree": 3, "disagree": 0}, "mean_difference": 0.0333, "mean_absolute_difference_as_percent_of_the_mean_size": 12.2, "mean_absolute_difference_in_changes_between_members_as_percent_of_their_mean_size": 11.7}, "RPBE against r²SCAN": {"on_each_member's_sign": {"agree": 2, "disagree": 0, "too_close_to_tell": 1}, "on_each_pair's_order": {"agree": 3, "disagree": 0}, "mean_difference": 0.0533, "mean_absolute_difference_as_percent_of_the_mean_size": 22.0, "mean_absolute_difference_in_changes_between_members_as_percent_of_their_mean_size": 26.7}}}, {"quantity": "activation energy in the easiest direction less the perfect crystal's, in eV", "methods_and_checks": ["r²SCAN forms and saddles in the DFT code, from a learned potential's search, with the other methods as single points on those structures, scaled to their own lattices. They're at 0 K, with one defect in a small periodic cell. Each activation energy counts from the lowest state in its own cell, so a boundary that binds the mover can have a higher one than the crystal and still carry more. H, B, C, N and O were made to travel only as interstitials. This sort missed its lab check, of activation energies in metals. Differences between guests in one metal were off by 0.41 eV, or 148% of their measured size. Differences between metals' self-diffusion were off by 0.50 eV, or 54% of their measured size. Most guests' measurements are of the triple product, which includes segregation, and were compared with the route's top over the guest in the perfect crystal. The median of three of our higher-energy boundaries stood for a polycrystal. Each was taken in its easiest direction, though a real polycrystal needs the harder ones too."], "members": [{"member": "Cu (fcc)", "r²SCAN": -0.16, "PBEsol": -0.16, "RPBE": -0.11}, {"member": "Mo (bcc)", "r²SCAN": -1.42, "PBEsol": -1.34, "RPBE": -1.17}, {"member": "W (bcc)", "r²SCAN": -1.75, "PBEsol": -1.63, "RPBE": -1.44}], "agreement": {"margin": 0.05, "all methods": {"on_each_member's_sign": {"agree": 3, "disagree": 0}, "on_each_pair's_order": {"agree": 3, "disagree": 0}}, "PBEsol against r²SCAN": {"on_each_member's_sign": {"agree": 3, "disagree": 0}, "on_each_pair's_order": {"agree": 3, "disagree": 0}, "mean_difference": 0.0667, "mean_absolute_difference_as_percent_of_the_mean_size": 6.0, "mean_absolute_difference_in_changes_between_members_as_percent_of_their_mean_size": 7.5}, "RPBE against r²SCAN": {"on_each_member's_sign": {"agree": 3, "disagree": 0}, "on_each_pair's_order": {"agree": 3, "disagree": 0}, "mean_difference": 0.203, "mean_absolute_difference_as_percent_of_the_mean_size": 18.3, "mean_absolute_difference_in_changes_between_members_as_percent_of_their_mean_size": 16.4}}}, {"quantity": "activation energy of that mover's dilute flux in the easiest direction less the perfect crystal's, in eV (with the segregation energy counted)", "methods_and_checks": ["r²SCAN forms and saddles in the DFT code, from a learned potential's search, with the other methods as single points on those structures, scaled to their own lattices. They're at 0 K, with one defect in a small periodic cell. Each activation energy counts from the lowest state in its own cell, so a boundary that binds the mover can have a higher one than the crystal and still carry more. H, B, C, N and O were made to travel only as interstitials. This sort missed its lab check, of activation energies in metals. Differences between guests in one metal were off by 0.41 eV, or 148% of their measured size. Differences between metals' self-diffusion were off by 0.50 eV, or 54% of their measured size. Most guests' measurements are of the triple product, which includes segregation, and were compared with the route's top over the guest in the perfect crystal. The median of three of our higher-energy boundaries stood for a polycrystal. Each was taken in its easiest direction, though a real polycrystal needs the harder ones too."], "members": [{"member": "Cu (fcc)", "r²SCAN": -0.8, "PBEsol": -0.8, "RPBE": -0.6}, {"member": "Mo (bcc)", "r²SCAN": -1.46, "PBEsol": -1.35, "RPBE": -1.22}, {"member": "W (bcc)", "r²SCAN": -1.89, "PBEsol": -1.7, "RPBE": -1.56}], "agreement": {"margin": 0.05, "all methods": {"on_each_member's_sign": {"agree": 3, "disagree": 0}, "on_each_pair's_order": {"agree": 3, "disagree": 0}}, "PBEsol against r²SCAN": {"on_each_member's_sign": {"agree": 3, "disagree": 0}, "on_each_pair's_order": {"agree": 3, "disagree": 0}, "mean_difference": 0.1, "mean_absolute_difference_as_percent_of_the_mean_size": 7.2, "mean_absolute_difference_in_changes_between_members_as_percent_of_their_mean_size": 17.4}, "RPBE against r²SCAN": {"on_each_member's_sign": {"agree": 3, "disagree": 0}, "on_each_pair's_order": {"agree": 3, "disagree": 0}, "mean_difference": 0.257, "mean_absolute_difference_as_percent_of_the_mean_size": 18.6, "mean_absolute_difference_in_changes_between_members_as_percent_of_their_mean_size": 11.9}}}]}